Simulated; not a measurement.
{"what": "One Ar atom of 15 eV hits Si(100)-(2×1), with one F on each dimer atom, along the normal, as an ion from a plasma would", "aimed_at": "a point 0.1 Å from the highest atom, which is F", "series": "Other records change one of the energy, the projectile, the angle, the aim and the surface.", "method": "Born–Oppenheimer dynamics on r²SCAN forces from plane-wave PAW DFT in VASP, at a cutoff of 400 eV, with the PAW files Si_GW, H_GW, F_GW_new and Ar_GW, the Γ point, Gaussian smearing of 0.08 eV and no dipole correction. Our script moved the atoms by velocity Verlet, with a varying time step. The slab was relaxed in r²SCAN, to forces of 0.02 eV/Å, and starts at rest, with no thermal or zero-point motion. The Ar arrives as a neutral atom with 15 eV far from the surface, and stands for an ion that has been neutralised on its way in. The atoms at the slab's back are on weak springs, with friction and a mass of at least 16 daltons, so that they take up the shock as a deep solid would. Atoms over 6.1 Å to the side of the first contact have a weaker friction, which takes up what would have spread sideways, unless the projectile has touched them or they're off their sites. Spin-polarised states are tried as atoms come loose. They're also tried every 70 steps while a bond is broken. If a trial's state is lower, and the atom or group that gains the moment is loose, that gets the difference back as motion, having been pulled back by too high a state. Otherwise the difference is lost. Whatever comes clear of the slab is taken out of the cell, and its energy is corrected for the rest of its way by calculating it and the slab apart. The run ends 60 fs after the last atom had 1 eV or was on its way out, or at a limit of time or steps. It goes on for up to 510 fs after the hardest collision while a halogen, or a projectile heavier than He, is driven in and most of the energy is potential, since it may then rebound. If a bond has changed, an atom other than H is over 2 Å from its place, or the slab has gained or lost an atom, it's then relaxed with its back held, which is a sudden quench.", "surface": "The slab was cut from the bulk crystal, with 7 atomic layers and an H-capped back. The lowest 2 layers and their H are held. For this impact it was repeated sideways, to 2 times the area and thickened by 2.7 Å of its crystal. The cell is Si₁₄₄F₁₆H₃₂, over 236 Å², and 13.2 Å thick. Here only 64 atoms count as its back, and the rest are free.", "known_errors": "This is one trajectory, and no yield or mean. The first collision changes smoothly with the aim and the energy, but what leaves and what damage stays can change wholly with a shift of a few tenths of an Å, as a real surface's vibrations would bring. The surface is undamaged, where one under a plasma is soon disordered. The electrons stay in their ground state, so an ion's neutralisation energy and any heating of the electrons are left out. The usual cells' sizes and frictions were tested with the learned potential NEP89 and a ZBL repulsion, on 780 impacts of Ar at 25 to 75 eV on 13 surfaces, against cells of about 800 to 1,500 atoms, which for the amorphous ones were wider but no deeper. The projectile's fate was the same in 97%, and the energy that it kept differed by a mean 0.4% of the impact's. Where either cell lost an atom off its top, both lost as many in about 70%. The counts of broken bonds differed by 28% of their mean. This sort of impact hasn't been checked against measurements.", "doubts": ["Some of these results are doubtful; see the notes after them."], "depths": "Depths count down from the host's top, which is the highest atom of its own elements in the slab at rest, outside any loose molecule, and are negative above that. Bonds are judged by distance.", "first_atoms_near_the_line_of_flight_in_r²SCAN": [{"atom": "F", "depth_Å": -1.52, "off_the_line_by_Å": 0.11, "bonded_to": "1 Si", "its_shortest_bond_Å": 1.61, "Bader_charge_e": -0.84}, {"atom": "Si", "depth_Å": 0.0, "off_the_line_by_Å": 0.6, "bonded_to": "3 Si and 1 F", "its_shortest_bond_Å": 1.61, "Bader_charge_e": 0.89}, {"atom": "Si", "depth_Å": 1.19, "off_the_line_by_Å": 1.83, "bonded_to": "4 Si", "its_shortest_bond_Å": 2.35}, {"atom": "Si", "depth_Å": 4.0, "off_the_line_by_Å": 1.8, "bonded_to": "4 Si", "its_shortest_bond_Å": 2.34}], "outcome_in_r²SCAN": "The Ar is reflected, and keeps 0.48 eV (3.2% of its energy). Nothing else leaves within 535 fs. Once relaxed, atoms of the slab that have moved by over 1 Å: 1 F (it began 1.5 Å above the host's top). The furthest move is 5.63 Å. Bonds between its remaining atoms that are broken: 1 Si–F. New ones: 1 Si–F (1.96 Å).", "the_trajectory_in_r²SCAN": {"fs": 535, "steps": 198, "the_projectile's_greatest_depth_Å": -1.94, "its_closest_approaches_Å": {"F": 1.66, "Si": 2.59}, "what_came_clear": [{"what": "Ar", "through": "the top", "clear_after_fs": 427, "kinetic_energy_far_away_eV": 0.48, "degrees_from_the_normal": 14, "turned_by_degrees": 166, "cost_of_the_rest_of_its_way_when_taken_out_eV": 0.01}], "greatest_kinetic_energy_of_one_of_the_slab's_atoms_eV": {"Si": {"in_the_trajectory": 6.08, "from_a_head-on_collision_of_two_free_atoms": 14.54}, "F": {"in_the_trajectory": 6.25, "from_a_head-on_collision_of_two_free_atoms": 13.11}}, "where_the_energy_is_at_the_end_eV": {"the_motion_of_all_that_left": 0.48, "the_motion_of_all_that_stayed": 3.39, "potential_energy": 6.7, "taken_up_by_friction": 4.84, "lost_by_the_total's_error": -0.4}, "some_steps": {"columns": ["fs", "the projectile's depth, Å", "its kinetic energy, eV", "its nearest atom, Å", "the slab's kinetic energy, eV", "the potential energy, eV"], "rows": [[1.3, -4.76, 15.01, "F 3.24", 0.0, -0.01], [8.9, -4.11, 14.87, "F 2.59", 0.0, 0.13], [16.7, -3.46, 13.04, "F 1.98", 0.1, 1.84], [23.9, -2.96, 6.12, "F 1.66", 2.33, 6.58], [28.5, -2.77, 2.2, "F 1.72", 5.52, 7.35], [70.0, -2.45, 0.14, "F 3.58", 6.34, 8.58], [111.6, -2.28, 0.13, "F 3.23", 5.56, 9.44], [153.6, -2.11, 0.1, "F 2.95", 4.45, 10.43], [237.6, -1.94, 0.0, "F 3.01", 5.78, 8.42], [279.6, -2.09, 0.14, "Si 2.67", 4.77, 8.8], [321.6, -2.6, 0.49, "Si 2.93", 4.27, 8.34], [399.6, -3.8, 0.5, "F 3.55", 3.97, 7.62], [441.6, null, null, null, 3.53, 7.6], [525.6, null, null, null, 3.37, 6.81]]}}, "the_hardest_collision": {"about": "The step with the greatest force on the projectile, before anything had left. Its potential energy counts from the slab at rest and the projectile far away, and is a single point in each method on r²SCAN's structures. ", "fs": 23.9, "depth_Å": -2.96, "nearest_atom": "F", "distance_Å": 1.66, "r²SCAN_force_eV_per_Å": 21.0, "the_projectile's_kinetic_energy_eV": 6.12, "potential_energy_eV": {"r²SCAN": 6.58, "r²SCAN+rVV10": 6.5, "PBEsol": 6.25, "RPBE": 6.86}, "the_methods'_spread": "0.61 eV, which is 4% of the impact's energy"}, "afterwards": {"about": "The slab was relaxed in r²SCAN to forces of 0.04 eV/Å, which can leave a few tenths of an eV of strain. The lasting energy is that of this slab, and of each atom or group that was taken out, relaxed and at rest, over the untouched slab's and the free projectile's. The other methods' are single points on r²SCAN's structures. One k-point couples the damage to its periodic images, so each method's value includes +0.04 eV, by which a shifted 2×2 mesh changes r²SCAN's on the same structures.", "lasting_energy_eV (negative is downhill)": {"r²SCAN": 3.84, "r²SCAN+rVV10": 3.76, "PBEsol": 3.31, "RPBE": 3.8}, "methods_on_its_sign": "they agree", "starting_places_with_no_like_atom_within_1_Å": "1 F", "the_furthest_moves_of_over_1_Å": ["F from -0.11 -0.02 1.52 to 2.61 -2.75 -2.59"]}, "starting_structure": {"about": "36 atoms at and beneath the first contact, relaxed in r²SCAN. All places are in Cartesian Å, with x and y from the aim, and z from the host's top. The line of flight crosses x = y = 0 at z = 1.50.", "cell": [[10.872, 10.872, 0.0], [-10.872, 10.872, 0.0], [0.0, 0.0, 27.2]], "r²SCAN_gap_on_these_k-points_eV": 1.16, "atoms": ["F -0.11 -0.02 1.52", "F 2.61 2.69 1.52", "F -2.83 -2.74 1.52", "F -2.58 2.45 1.51", "F 2.86 -2.99 1.51", "F 0.14 5.16 1.51", "F -5.30 -0.27 1.51", "F 5.57 -0.27 1.51", "F 0.14 -5.71 1.51", "Si -0.48 0.36 0.00", "Si -2.19 2.07 0.00", "Si 2.23 3.07 0.00", "Si -3.20 -2.36 0.00", "Si 3.24 -3.37 0.00", "Si 0.52 4.78 0.00", "Si -4.91 -0.65 0.00", "Si 5.96 -0.65 0.00", "Si 1.32 1.27 -1.19", "Si -1.39 -1.45 -1.19", "Si -4.11 -4.17 -1.19", "Si -1.28 3.87 -1.20", "Si -4.00 1.15 -1.20", "Si 4.15 -1.57 -1.20", "Si 1.44 -4.28 -1.20", "Si 4.04 3.98 -1.20", "Si 2.74 -0.15 -2.46", "Si 0.02 -2.87 -2.46", "Si 0.02 2.57 -2.67", "Si -2.69 -0.15 -2.67", "Si 1.38 -1.51 -3.85", "Si 4.10 1.21 -3.85", "Si -1.33 -4.23 -3.85", "Si -1.33 1.21 -4.00", "Si 1.38 3.92 -4.00", "Si -4.05 -1.51 -4.00", "Si 0.05 -0.18 -5.28"]}, "notes_on_the_results": {"doubts": ["The total energy rose by up to 0.40 eV (3% of the impact's energy)."]}, "run_times": ["r²SCAN relaxation in VASP (192 atoms): 1,748 s on 32 vCPUs (AMD EPYC).", "single points of a free atom or molecule in VASP, in several spin states (r²SCAN) (1 atoms): 32 s on 16 vCPUs (AMD EPYC).", "a leg of a r²SCAN trajectory in VASP, 4 runs (193 atoms): 3,300 to 7,387 s each on 32 vCPUs (AMD EPYC).", "single points in VASP (r²SCAN, r²SCAN+rVV10, PBEsol, RPBE), 3 runs (192 to 193 atoms): 380 to 642 s each on 32 vCPUs (AMD EPYC, Intel Xeon).", "single points of a free atom or molecule in VASP, in several spin states (r²SCAN, r²SCAN+rVV10, PBEsol, RPBE) (1 atoms): 54 s on 16 vCPUs (AMD EPYC).", "r²SCAN relaxation in VASP, after an impact (192 atoms): 2,590 s on 32 vCPUs (AMD EPYC).", "single point in VASP (r²SCAN), 2 runs (192 atoms): 723 to 1,005 s each on 32 vCPUs (AMD EPYC).", "r²SCAN single point in VASP, with Bader's charges by critic2 (192 atoms): 302 s on 32 vCPUs (Intel Xeon)."]}